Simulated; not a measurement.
{"material": "Fm-3m CaF₂(111) on P4₁2₁2 TeO₂(110)", "family": "junctions of semiconductors and insulators", "design": {"substrate": "TeO2", "film": "CaF2", "fit": 1}, "method": "One abrupt interface between two stoichiometric slabs in vacuum, at 0 K, with the film strained to the substrate. Indices are on the axes of each space group's standard setting. Each crystal was relaxed beforehand in r²SCAN+rVV10 in VASP. The learned potential PET-MAD ranked its faces and endings, and with D3 chose the arrangement, and but for magnetic metals and some other magnets set the film's thinning and inner displacements and each slab's far face, which DFT holds as they are. r²SCAN+rVV10 in our DFT code (PAW, 480 eV, dipole correction) relaxed up to 6 Å on each side of the interface, and the same atoms of each slab alone, for up to three pairs of endings. The values are those of the pair with the highest work of separation less the cost of its two cuts, which is the potential's less what the bare slabs gain in DFT. Band edges are those of the unstrained bulk crystals in HSE06, plus any spin–orbit shift from r²SCAN in VASP, lined up by the atoms' potentials in each slab's middle, and followed to the interface along any field there.", "check_against_measurements": {"summary": "The valence offsets were compared with published measurements on 103 pairs, whatever face was measured, and the conduction offsets on 40, many of them derived from measured gaps. They were 0.91 and 0.93 eV off (root mean square). Half of the valence offsets were within 0.38 eV, but 19 missed by over 1 eV, and the worst by 3.9 eV. Sorted afterwards, those with a face that is said to be made neutral by a partly filled plane, or with a warning of a field, did no better than predicting no change, and those with a gap of over 6 eV were about 1.2 eV off. The work and the dipole are unchecked. About a fifth of the library was added after this comparison: most of its magnets, ordered alloys and semimetals, every crystal of over 24 atoms, and those with Pr, Nd or a noble gas.", "properties": {"valence offset": {"bar": "missed, with a mean error in a change of 0.92 eV, against a bar of 0.35 and 1.76 for predicting no change", "least_change_taken_as_resolved": "0.95 eV"}, "conduction offset": {"bar": "missed, with a mean error in a change of 0.70 eV, against a bar of 0.35 and 1.42 for predicting no change", "least_change_taken_as_resolved": "0.95 eV"}}}, "known_limit": "Our DFT code often warns that a k-mesh, which is shifted off Γ, lacks the crystal's symmetry. For 107 bulk crystals with that warning, the HSE06 gaps were within 0.1 eV of VASP's. Its effect on the slabs is untested.", "warnings": ["Nothing tests how far the two crystals would react in time, or whether this interface could be grown. Other faces, endings or oxygen contents can give very different values."], "caution": "Some of these results are doubtful; see the notes after them.", "substrate": {"formula": "TeO2", "space_group": "P4_12_12", "lattice_lengths_A": [4.776, 4.776, 7.6], "face": "(110)", "cells_in_the_ending": 1, "outer_planes_before_relaxing": "O, Te₂ at 0.5 Å, O at 0.8 Å, O₂ at 1.7 Å (the cut goes through a plane of TeO₂, and leaves it partly filled, with O)", "on_the_relaxed_bare_face": "each element's outermost atom lies at a depth of 0.0 Å for O and 0.8 Å for Te", "hse06_gap_eV": 4.13, "r2scan_rvv10_gap_without_spin_orbit_coupling_eV": 3.46, "spin_orbit_coupling_included": true, "bare_ionisation_energy_eV": 6.51, "bare_electron_affinity_eV": 2.38}, "film": {"formula": "CaF2", "space_group": "Fm-3m", "lattice_lengths_A": [5.427, 5.427, 5.427], "face": "(111)", "cells_in_the_ending": 1, "outer_planes_before_relaxing": "F, Ca at 0.8 Å, F at 1.6 Å", "on_the_relaxed_bare_face": "each element's outermost atom lies at a depth of 0.0 Å for F and 0.8 Å for Ca", "note": "The lattice lengths are the unstrained crystal's, and the bare levels the strained film's.", "hse06_gap_eV": 9.49, "r2scan_rvv10_gap_without_spin_orbit_coupling_eV": 7.94, "spin_orbit_coupling_included": false, "bare_ionisation_energy_eV": 9.65, "bare_electron_affinity_eV": 0.15}, "fit": "4 cells of CaF₂(111) on 1 of TeO₂(110), with [1-21] along [1-10], in 51.3 Å² and 144 atoms; the film is strained by +1.6% and −1.0% in the plane and −0.2% along its normal", "values": {"valence_offset_eV": -3.04, "conduction_offset_eV": 2.32, "work_of_separation_J_per_m2": 0.39, "shortest_distance_across_A": 2.33, "interface_dipole_eV": 0.09, "alignment": "straddling (type I), with the lower conduction edge in TeO₂ and the higher valence edge in TeO₂"}, "standard_errors": {"work_of_separation_J_per_m2": 0.04, "valence_offset_eV": 0.19, "conduction_offset_eV": 0.19, "interface_dipole_eV": 0.03, "shortest_distance_across_A": 0.09}, "definitions": {"valence_offset_eV": "The film's valence edge less the substrate's.", "conduction_offset_eV": "The film's conduction edge less the substrate's.", "work_of_separation_J_per_m2": "The energy to part the interface into two relaxed slabs, with the film still strained.", "shortest_distance_across_A": "The shortest distance between an atom of the substrate and one of the film.", "interface_dipole_eV": "How far joining raises the film's levels against the substrate's, from where a common vacuum level puts them.", "standard_errors": "Rough allowances for tied endings, a field in a slab, charge in r²SCAN's bands or a semimetal's gap on the k-mesh. They aren't statistical, and leave out the method's own error."}, "search": ["the learned potential PET-MAD, with D3's dispersion, relaxed 32 placings of 2 pairs of endings, and has a work of separation of 0.42 J/m² for this one", "TeO₂ ends, before relaxing and in one cell of its face, in O, Te₂ at 0.5 Å, O at 0.8 Å, O₂ at 1.7 Å (the cut goes through a plane of TeO₂, and leaves it partly filled, with O)", "CaF₂ ends, before relaxing and in one cell of its face, in F, Ca at 0.8 Å, F at 1.6 Å"], "other_endings": ["in the same DFT with TeO₂ ending in Te₂, O₂ at 0.4 Å, O₂ at 1.3 Å, O₂ at 2.0 Å (the cut goes through a plane of Te₄, and leaves it partly filled, with Te₂), which ranks 0.00 J/m² behind: valence offset −3.42 eV, conduction offset +1.94 eV, dipole +0.16 eV and work of separation 0.31 J/m², with a bare ionisation energy of 6.07 eV for TeO₂ and Ca–O nearest across (its joined cell's furthest atom, of O, moved 1.08 Å)", "another pair of endings ties with the first, in this ranking or in the potential's alone, so its values could have come first"], "bonding": "shortest distance across 2.33 Å (Ca–O, the film's atom first); contacts within 1.17 times their covalent radii and 0.7 Å of both atoms' shortest: Ca–O 1.9 per nm² at 2.33 Å", "structure": {"cell_A": [[6.754, 0.0, 0.0], [0.0, 7.6, 0.0], [0.0, 0.0, 53.76]], "symbols": "O Te Te O O O O O O O Te Te Te Te O O O O O O O O Te Te Te Te O O O O O O O O Te Te Te Te O O O O O O O O Te Te Te Te O O O O O O O O Te Te Te Te O O O O O O O Te Te O F Ca F F Ca F F Ca F F Ca F F Ca F F Ca F F Ca F F Ca F F Ca F F Ca F F Ca F F Ca F F Ca F F Ca F F Ca F F Ca F F Ca F F Ca F F Ca F F Ca F F Ca F F Ca F F Ca F F Ca F", "substrate_atoms": 72, "positions_from_the_learned_potential_A": [[5.14, 2.94, 6.74], [3.64, 2.23, 7.44], [6.25, 7.58, 7.55], [4.35, 0.4, 7.74], [0.32, 1.21, 8.66], [6.2, 6.06, 8.61], [2.92, 5.31, 9.45], [3.8, 2.48, 9.35], [1.27, 3.25, 10.22], [5.36, 4.21, 10.47], [3.27, 3.94, 10.6], [0.09, 1.89, 10.74], [6.54, 5.65, 10.69], [3.31, 7.56, 10.87], [5.35, 7.08, 11.09], [1.26, 0.44, 11.17], [3.74, 1.36, 12.09], [2.92, 6.15, 12.08], [6.38, 5.25, 12.79], [0.41, 2.4, 12.75], [4.71, 3.31, 13.71], [2.04, 4.29, 13.71], [0.0, 3.8, 13.96], [3.53, 1.9, 14.11], [3.22, 5.7, 14.11], [0.0, 0.0, 14.27], [2.04, 7.11, 14.52], [4.71, 0.49, 14.52], [0.41, 1.41, 15.45], [6.35, 6.19, 15.45], [2.97, 5.21, 16.16], [3.78, 2.39, 16.16], [1.34, 3.31, 17.08], [5.42, 4.29, 17.08], [3.38, 3.8, 17.34], [0.15, 1.9, 17.49], [6.6, 5.7, 17.49], [3.38, 0.0, 17.65], [5.42, 7.11, 17.9], [1.34, 0.49, 17.9], [3.78, 1.41, 18.83], [2.97, 6.19, 18.83], [6.35, 5.21, 19.53], [0.41, 2.39, 19.53], [4.71, 3.31, 20.46], [2.04, 4.29, 20.46], [0.0, 3.8, 20.71], [3.53, 1.9, 20.87], [3.22, 5.7, 20.87], [0.0, 0.0, 21.02], [2.04, 7.11, 21.28], [4.71, 0.49, 21.28], [0.39, 1.44, 22.18], [6.35, 6.19, 22.23], [3.02, 5.17, 22.89], [3.85, 2.37, 22.89], [1.4, 3.29, 23.84], [5.49, 4.27, 23.9], [3.42, 3.76, 24.12], [0.19, 1.89, 24.31], [6.65, 5.73, 24.27], [3.46, 0.17, 24.36], [5.47, 7.13, 24.72], [1.38, 0.46, 24.57], [3.82, 1.56, 25.5], [3.0, 6.27, 25.59], [6.43, 5.2, 26.36], [0.48, 2.4, 26.32], [2.27, 4.33, 27.41], [0.37, 3.87, 27.47], [3.29, 6.04, 27.48], [2.09, 7.22, 28.12], [5.4, 5.56, 47.02], [4.28, 7.46, 46.21], [3.15, 5.56, 45.43], [4.31, 7.46, 43.89], [3.19, 5.56, 43.11], [5.43, 5.56, 42.32], [3.2, 5.56, 40.75], [5.45, 5.56, 39.97], [4.31, 7.46, 39.19], [5.45, 5.56, 37.62], [4.32, 7.46, 36.84], [3.19, 5.56, 36.06], [4.34, 7.46, 34.49], [3.19, 5.58, 33.72], [5.44, 5.58, 32.95], [3.2, 5.59, 31.3], [5.48, 5.56, 30.7], [4.48, 7.41, 29.72], [5.4, 1.76, 47.02], [4.28, 3.66, 46.21], [3.15, 1.76, 45.43], [4.31, 3.66, 43.89], [3.19, 1.76, 43.11], [5.43, 1.76, 42.32], [3.2, 1.76, 40.75], [5.45, 1.76, 39.97], [4.31, 3.66, 39.19], [5.45, 1.76, 37.62], [4.32, 3.66, 36.84], [3.19, 1.76, 36.06], [4.34, 3.66, 34.47], [3.21, 1.74, 33.72], [5.44, 1.73, 32.91], [3.25, 1.75, 31.29], [5.49, 1.75, 30.6], [4.43, 3.71, 29.72], [2.03, 7.46, 47.02], [0.91, 1.76, 46.21], [6.53, 7.46, 45.43], [0.94, 1.76, 43.89], [6.56, 7.46, 43.11], [2.05, 7.46, 42.32], [6.58, 7.46, 40.75], [2.07, 7.46, 39.97], [0.94, 1.76, 39.19], [2.08, 7.46, 37.62], [0.94, 1.76, 36.84], [6.56, 7.46, 36.06], [0.97, 1.76, 34.48], [6.6, 7.47, 33.72], [2.09, 7.48, 32.89], [6.66, 7.47, 31.34], [2.06, 7.52, 30.45], [0.92, 1.92, 29.71], [2.03, 3.66, 47.02], [0.91, 5.56, 46.21], [6.53, 3.66, 45.43], [0.94, 5.56, 43.89], [6.56, 3.66, 43.11], [2.05, 3.66, 42.32], [6.58, 3.66, 40.75], [2.07, 3.66, 39.97], [0.94, 5.56, 39.19], [2.08, 3.66, 37.62], [0.94, 5.56, 36.84], [6.56, 3.66, 36.06], [0.96, 5.56, 34.47], [6.58, 3.65, 33.75], [2.11, 3.66, 32.92], [6.59, 3.64, 31.45], [2.13, 3.66, 30.65], [0.85, 5.37, 29.74]], "relaxed_positions_A": [[5.14, 2.94, 6.74], [3.64, 2.23, 7.44], [6.25, 7.58, 7.55], [4.35, 0.4, 7.74], [0.32, 1.21, 8.66], [6.2, 6.06, 8.61], [2.92, 5.31, 9.45], [3.8, 2.48, 9.35], [1.27, 3.25, 10.22], [5.36, 4.21, 10.47], [3.27, 3.94, 10.6], [0.09, 1.89, 10.74], [6.54, 5.65, 10.69], [3.31, 7.56, 10.87], [5.35, 7.08, 11.09], [1.26, 0.44, 11.17], [3.74, 1.36, 12.09], [2.92, 6.15, 12.08], [6.38, 5.25, 12.79], [0.41, 2.4, 12.75], [4.71, 3.31, 13.71], [2.04, 4.29, 13.71], [0.0, 3.8, 13.96], [3.53, 1.9, 14.11], [3.22, 5.7, 14.11], [0.0, 0.0, 14.27], [2.04, 7.11, 14.52], [4.71, 0.49, 14.52], [0.41, 1.41, 15.45], [6.35, 6.19, 15.45], [2.97, 5.21, 16.16], [3.78, 2.39, 16.16], [1.34, 3.31, 17.08], [5.42, 4.29, 17.08], [3.38, 3.8, 17.34], [0.15, 1.9, 17.49], [6.6, 5.7, 17.49], [3.38, 0.0, 17.65], [5.42, 7.11, 17.9], [1.34, 0.49, 17.9], [3.78, 1.41, 18.83], [2.97, 6.19, 18.83], [6.35, 5.21, 19.53], [0.41, 2.39, 19.53], [4.71, 3.31, 20.46], [2.04, 4.29, 20.46], [0.0, 3.8, 20.71], [3.53, 1.9, 20.87], [3.22, 5.7, 20.87], [0.0, 0.0, 21.02], [2.04, 7.11, 21.28], [4.71, 0.49, 21.28], [0.38, 1.44, 22.19], [6.35, 6.2, 22.24], [3.02, 5.17, 22.9], [3.85, 2.38, 22.9], [1.4, 3.29, 23.81], [5.48, 4.27, 23.91], [3.42, 3.77, 24.11], [0.21, 1.9, 24.27], [6.63, 5.73, 24.25], [3.45, 0.17, 24.38], [5.46, 7.11, 24.73], [1.38, 0.46, 24.55], [3.82, 1.51, 25.55], [2.95, 6.26, 25.61], [6.43, 5.19, 26.38], [0.54, 2.43, 26.3], [2.28, 4.36, 27.5], [0.38, 3.86, 27.45], [3.29, 6.05, 27.47], [2.11, 7.22, 28.16], [5.4, 5.58, 47.02], [4.28, 7.48, 46.21], [3.15, 5.58, 45.43], [4.31, 7.48, 43.89], [3.18, 5.58, 43.11], [5.43, 5.58, 42.32], [3.2, 5.58, 40.75], [5.44, 5.58, 39.97], [4.31, 7.48, 39.19], [5.45, 5.58, 37.62], [4.32, 7.48, 36.84], [3.18, 5.58, 36.06], [4.34, 7.48, 34.51], [3.2, 5.6, 33.72], [5.44, 5.6, 32.97], [3.21, 5.61, 31.35], [5.49, 5.58, 30.7], [4.47, 7.44, 29.8], [5.4, 1.78, 47.02], [4.28, 3.68, 46.21], [3.15, 1.78, 45.43], [4.31, 3.68, 43.89], [3.18, 1.78, 43.11], [5.43, 1.78, 42.32], [3.2, 1.78, 40.75], [5.44, 1.78, 39.97], [4.31, 3.68, 39.19], [5.45, 1.78, 37.62], [4.32, 3.68, 36.84], [3.18, 1.78, 36.06], [4.34, 3.68, 34.5], [3.21, 1.77, 33.72], [5.44, 1.76, 32.95], [3.23, 1.77, 31.34], [5.48, 1.78, 30.62], [4.41, 3.73, 29.79], [2.02, 7.48, 47.02], [0.9, 1.78, 46.21], [6.52, 7.48, 45.43], [0.93, 1.78, 43.89], [6.56, 7.48, 43.11], [2.05, 7.48, 42.32], [6.58, 7.48, 40.75], [2.07, 7.48, 39.97], [0.93, 1.78, 39.19], [2.08, 7.48, 37.62], [0.94, 1.78, 36.84], [6.56, 7.48, 36.06], [0.96, 1.79, 34.5], [6.6, 7.49, 33.72], [2.09, 7.49, 32.93], [6.65, 7.5, 31.39], [2.06, 7.52, 30.46], [0.92, 1.92, 29.78], [2.02, 3.68, 47.02], [0.9, 5.58, 46.21], [6.52, 3.68, 45.43], [0.93, 5.58, 43.89], [6.56, 3.68, 43.11], [2.05, 3.68, 42.32], [6.58, 3.68, 40.75], [2.07, 3.68, 39.97], [0.93, 5.58, 39.19], [2.08, 3.68, 37.62], [0.94, 5.58, 36.84], [6.56, 3.68, 36.06], [0.96, 5.58, 34.5], [6.58, 3.67, 33.75], [2.1, 3.68, 32.94], [6.58, 3.65, 31.47], [2.13, 3.68, 30.65], [0.86, 5.44, 29.86]], "largest_force_eV_per_A": 0.091}, "notes_on_the_results": {"warnings": ["TeO₂'s bare levels, and so the dipole, are those of its partly filled plane, and may be far from a real surface's. So may the line-up, where the crystals hardly bond."]}, "run_times": ["structure search with the learned potential PET-MAD and D3 (144 atoms): 389 s on 16 vCPUs (AMD EPYC).", "r²SCAN+rVV10 potentials and edges of a bulk crystal in our DFT code, 2 runs (3 to 12 atoms): 5 to 9 s each on 16 vCPUs (AMD EPYC, Intel Xeon).", "HSE06 band edges of a bulk crystal in our DFT code, 2 runs (3 to 12 atoms): 5 to 10 s each on 16 vCPUs (AMD EPYC, Intel Xeon).", "r²SCAN+rVV10 relaxation of a slab in our DFT code, 5 runs (72 to 144 atoms): 49 to 546 s each on 16 vCPUs (AMD EPYC).", "r²SCAN+rVV10 single point of a slab in our DFT code, 5 runs (72 to 144 atoms): 36 to 160 s each on 16 vCPUs (AMD EPYC, Intel Xeon)."]}